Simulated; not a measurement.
{"property": "binding of a point defect to a dislocation", "host": "W", "host_structure": "bcc", "dislocation": "1/2⟨111⟩ screw dislocation", "burgers_vector": "1/2⟨111⟩, 2.73 Å long", "line": "⟨111⟩", "defect": "Os in place of W", "series": ["Substitutes for W, and its vacancy, at the 1/2⟨111⟩ screw dislocation in W, by defect", "Os in place of W at the dislocations of W, by dislocation", "Substitutional Os at the 1/2⟨111⟩ screw dislocation in bcc elements, by host"], "definition": "The defect's energy in the perfect crystal less that at its best place found at the core, each over the same cell without it, so that a positive value means attraction. The defect is defined by the atoms added and removed, and may take any shape.", "cell": "A periodic cell of 693 atoms, 8.2 Å long along the line, has two straight dislocations of opposite sign. Each lies 24 Å from the nearest other, and the cell was strained to cancel its mean normal stresses across the line, which leaves shear stresses of up to 0.2 GPa. One dislocation takes the defect.", "method": "Plane-wave PAW DFT in our DFT code, at 0 K, with no vibrations or spin–orbit coupling. Every run has a cutoff of 330 eV (the middle of its fade, and below the program's default for many elements), with our DFT code's larger frozen core for W, and Gaussian smearing of 0.25 eV. PBEsol relaxed the structures, at its own lattice. The values in r²SCAN and RPBE are single points on those, scaled to each one's own volume. Each supercell's energy follows our DFT code's search for lower electronic states, magnetic ones included. The reference is a perfect supercell of 216 atoms with the same length along the line. Forces are under 0.02 eV/Å, with the atoms over 11 Å across the line from the defect held, on a 1×1×2 k-mesh that is shifted by a quarter step. Half-shifted meshes of 2×2×8 and 3×3×8 in the two cells, run from the same moments with no new search, change PBEsol's binding by -0.08 eV, which is added to each method's value. They also decide between places within 0.08 eV.", "search": "At the core the learned potential PET-MAD made 22 relaxations, from unlike sites and from random leaps. DFT relaxed 5 structures: the lowest of those and some sites picked for their strain or bonding. The perfect crystal was searched likewise, with 1 in DFT.", "known_errors": "This kind of calculation narrowly missed its check against measurements. r²SCAN gave 9 of 13 bindings within a factor of 1.5 (median error 18%), while H in Al, N in Fe, O in Ta and Ag in Al were 36 to 70% too weak. Differences between like cases had 13 of 16 signs right, but a median error of 53%, where 50% was allowed. That covers only the hosts Al, Fe, Ni, Cu, Ag, Ta and W. In a test with embedded-atom potentials, this cell bound a vacancy 0% more strongly in W and 6% more strongly in Fe than a cell over twice as wide. In 5 DFT repeats, a line at least half as long again changed the binding by 0.015 eV (3%) on average. In 11 random cases, a search twice as wide and from another seed changed none by over 0.03 eV (3%). On nine bindings in Al, Cu, Mo and W, eight of them in smaller cells, r²SCAN in VASP differed by 0.012 eV (2%) on average, and by at most 0.035 eV (9%). On 27 in Al, Nb and Ta it differed by 0.029 eV (4%) on average, and most for Fe, whose moments differed too: by 0.12 eV (14%) in Ta, and by 0.23 eV in Nb, where our DFT code found no binding. In 58 tests of r²SCAN, PBEsol and RPBE on small cells, these settings gave forces within 0.5% of those at 600 eV with the default cores.", "binding_energy_eV": {"PBEsol": 0.66, "r²SCAN": 0.63, "RPBE": 0.62}, "agreement": "All find attraction. They span 0.04 eV, or 6% of their mean size.", "by_place": {"about": "PBEsol's binding at each unlike place that it relaxed, on the relaxations' mesh, plus the finer meshes' change of the best place's binding. So the other rows can be 0.1 eV off.", "columns": ["x from the core's middle (Å)", "y", "the clean site's volume (% over the crystal's)", "nearest atoms", "binding (eV)"], "rows": [[0.0, 1.5, 3.4, "12 W at 2.65–3.26 Å", 0.66], [2.7, 1.5, 1.4, "12 W at 2.63–3.15 Å", 0.34], [1.4, 3.7, 1.0, "13 W at 2.65–3.21 Å", 0.25], [-14.2, -9.7, 0.1, "14 W at 2.73–3.15 Å", -0.05], [-12.9, -12.0, 0.1, "14 W at 2.74–3.14 Å", -0.05, "between the dislocations"]]}, "structures_in_PBEsol": {"about": "Of the main states. Atoms are given in Å from the guest, with z along the line, and at the core y normal to {110}. The crystal's nearest neighbours are 2.73 Å apart. A Löwdin charge depends on its basis, and suits only a comparison of the two places.", "clean_core": {"atoms_unlike_the_crystal's_by_common_neighbour_analysis_in_2.73_ang_of_line": {"other": 3}}, "at_the_core": {"ang_from_the_core's_middle": 1.5, "clean_site's_Voronoi_volume_percent_over_the_crystal's": 3.4, "nearest_atoms": "12 W at 2.65–3.26 Å", "ang_off_its_site": 0.05, "host_atoms_that_moved_over_0.3_bonds": 0, "Lowdin_charge_e": 0.22, "moment_added_to_the_cell_muB": 0.0, "atoms": ["Os 0.00 0.00 0.00", "W -2.61 -0.02 -0.46", "W 2.65 -0.03 0.34", "W 0.00 -0.02 2.71", "W 0.03 -0.02 -2.73", "W 1.33 -2.25 0.87", "W -1.29 2.20 1.04", "W -1.28 -2.26 -0.94", "W 1.33 2.19 -1.13", "W 1.32 2.19 1.60", "W -1.28 2.20 -1.69", "W -1.30 -2.30 1.80", "W 1.35 -2.29 -1.88", "W -2.64 -0.03 2.27", "W 2.69 -0.03 -2.39", "W 2.65 -0.03 3.09"]}, "in_the_perfect_crystal": {"nearest_atoms": "14 W at 2.74–3.14 Å", "ang_off_its_site": 0.0, "host_atoms_that_moved_over_0.3_bonds": 0, "Lowdin_charge_e": 0.26, "moment_added_to_the_cell_muB": 0.0, "atoms": ["Os 0.00 0.00 0.00", "W 0.00 0.00 -2.74", "W 0.00 0.00 2.74", "W -1.29 -2.24 0.91", "W 1.29 2.24 -0.91", "W -2.58 0.00 -0.91", "W 2.58 0.00 0.91", "W 1.29 -2.24 -0.91", "W -1.29 2.24 0.91", "W -1.28 2.21 -1.81", "W 1.28 -2.21 1.81", "W 2.56 0.00 -1.81", "W -2.56 0.00 1.81", "W -1.28 -2.22 -1.81", "W 1.28 2.22 1.81"]}}, "run_times": ["PBEsol relaxation of the host alone in the dipole's cell, with a search for lower electronic states, in our DFT code (693 atoms): 180 s on one H200.", "a search of a defect's sites and shapes, with the learned potential PET-MAD, 2 runs (216 to 693 atoms): 71 to 115 s each on 16 vCPUs (AMD EPYC).", "PBEsol relaxation of the defect in the dipole's cell, with a search for lower electronic states, in our DFT code, 5 runs (693 atoms): 169 to 184 s each on one H100.", "PBEsol single point of the host alone in the dipole's cell, on a finer mesh, in our DFT code (693 atoms): 131 s on one H100.", "PBEsol single point of the defect in the dipole's cell, on a finer mesh, in our DFT code (693 atoms): 224 s on one H100.", "r²SCAN single point of the defect in the dipole's cell, with a search for lower electronic states, in our DFT code (693 atoms): 267 s on one H100.", "r²SCAN single point of the host alone in the dipole's cell, with a search for lower electronic states, in our DFT code (693 atoms): 254 s on one H200.", "RPBE single point of the defect in the dipole's cell, with a search for lower electronic states, in our DFT code (693 atoms): 144 s on one H100.", "RPBE single point of the host alone in the dipole's cell, with a search for lower electronic states, in our DFT code (693 atoms): 140 s on one H200.", "PBEsol relaxation of the host alone in the perfect supercell, with a search for lower electronic states, in our DFT code (216 atoms): 1,036 s on 8 vCPUs (AMD EPYC).", "PBEsol relaxation of the defect in the perfect supercell, with a search for lower electronic states, in our DFT code (216 atoms): 900 s on 8 vCPUs (AMD EPYC).", "PBEsol single point of the host alone in the perfect supercell, on a finer mesh, in our DFT code (216 atoms): 25 s on one H200.", "PBEsol single point of the defect in the perfect supercell, on a finer mesh, in our DFT code (216 atoms): 24 s on one H100.", "r²SCAN single point of the defect in the perfect supercell, with a search for lower electronic states, in our DFT code (216 atoms): 28 s on one H100.", "r²SCAN single point of the host alone in the perfect supercell, with a search for lower electronic states, in our DFT code (216 atoms): 1,299 s on 8 vCPUs (AMD EPYC).", "RPBE single point of the defect in the perfect supercell, with a search for lower electronic states, in our DFT code (216 atoms): 19 s on one H100.", "RPBE single point of the host alone in the perfect supercell, with a search for lower electronic states, in our DFT code (216 atoms): 767 s on 8 vCPUs (AMD EPYC)."]}